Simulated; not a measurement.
{"series": "Local modes of Ti_Hf–H_i(-3) across hosts", "what_changes": "the host", "about": "These values are gathered from the members' own records, and the series may have further members that aren't given here. A pair of members is compared in the methods that have both. The methods disagree on it if two put it in opposite orders, each by more than any stated margin, and it's otherwise too close to tell if one is within that margin. Signs are counted likewise. A percentage is null where the mean size is within the margin. Agreement between methods doesn't show that they're right.", "quantities": [{"quantity": "the harmonic wavenumber of the highest local vibrational mode of the defect's light atoms and their neighbours, in cm⁻¹", "methods_and_checks": ["Plane-wave PAW DFT in VASP, by finite displacements, in cells of 64 to 224 sites. Each method relaxes the defect itself, on one fixed lattice. A mode counts as local only outside the host's phonon bands, so a defect with none may still vibrate faster than one whose mode lies in a gap between them. Another method's value is for the mode that is highest in r²SCAN, though it may not be that method's own highest. It's r²SCAN's value times their ratio, which may be from a smaller cell or fewer k-points. A small v is a vacancy. For modes of H, r²SCAN passed a check against 43 measured lines, mostly stretches, in Si, Ge, III–V and II–VI compounds and oxides. Taking the anharmonic fundamental where one is given, it was 3.3% off on average and 12% at worst, and its changes between defects in one host were 15% off, with the right sign in all 61 that were over 3%. Ten of those stretches have only a harmonic value, which was 5% too high on average. With the same anharmonic shifts, HSE06 was about 4% off (mostly too high), PBEsol 6% (mostly too low) and RPBE 3%."], "members": [{"member": "Hf₀.₅Zr₀.₅O₂ in hafnia's polar orthorhombic form, with Hf and Zr in alternate (001) planes", "note": "In r²SCAN it lies 97% above the host's phonon bands. The light atom with the largest share is H (98%), which is nearest to Zr at 1.96 Å and Hf at 1.96 Å.", "r²SCAN": 1546.0, "HSE06": 1538.0, "PBEsol": 1488.0, "RPBE": 1534.0}, {"member": "polar orthorhombic HfO₂", "note": "In r²SCAN it lies 98% above the host's phonon bands. The light atom with the largest share is H (98%), which is nearest to Hf at 1.95 Å and Hf at 1.96 Å.", "r²SCAN": 1561.0, "HSE06": 1552.0, "PBEsol": 1511.0, "RPBE": 1554.0}], "agreement": {"margin": 10.0, "all methods": {"on_each_member's_sign": {"agree": 2, "disagree": 0}, "on_each_pair's_order": {"agree": 1, "disagree": 0}}, "HSE06 against r²SCAN": {"on_each_member's_sign": {"agree": 2, "disagree": 0}, "on_each_pair's_order": {"agree": 1, "disagree": 0}, "mean_difference": -8.5, "mean_absolute_difference_as_percent_of_the_mean_size": 0.5, "mean_absolute_difference_in_changes_between_members_as_percent_of_their_mean_size": 6.7}, "PBEsol against r²SCAN": {"on_each_member's_sign": {"agree": 2, "disagree": 0}, "on_each_pair's_order": {"agree": 1, "disagree": 0}, "mean_difference": -54.0, "mean_absolute_difference_as_percent_of_the_mean_size": 3.5, "mean_absolute_difference_in_changes_between_members_as_percent_of_their_mean_size": 53.3}, "RPBE against r²SCAN": {"on_each_member's_sign": {"agree": 2, "disagree": 0}, "on_each_pair's_order": {"agree": 1, "disagree": 0}, "mean_difference": -9.5, "mean_absolute_difference_as_percent_of_the_mean_size": 0.6, "mean_absolute_difference_in_changes_between_members_as_percent_of_their_mean_size": 33.3}}}]}